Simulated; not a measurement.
{"material": "amorphous Al₅₉Sc₂₀Si₁₆Sr₅ oxide", "family": "silicate, aluminate and oxynitride glasses", "design": {"Al": 59, "Mg": 0, "Sr": 5, "La": 0, "Y": 0, "Sc": 20, "Ta": 0, "Ti": 0, "nitrogen": 0}, "nominal_atomic_percent": {"Al": 23.09, "Sc": 7.83, "Si": 6.26, "Sr": 1.96, "O": 60.86}, "method": "One small cell of this glass, which a learned potential quenched from the melt. r²SCAN in the DFT code relaxed the atoms without spin, in a cell whose volume the potential had set, and HSE06 was run on the result. A gap lies between a cell's highest filled and lowest empty levels at Γ, so tail and defect states count. The formation energy is from the elements' crystals and O₂ and N₂ molecules, with no correction. The quench is many orders of magnitude faster than any real melt's, and the glass has no hydrogen or pores, so a deposited film may be denser or lighter. This composition may crystallise or unmix when it is really melted.", "check_against_measurements": "None of these values has been checked against measurements.", "atoms_in_the_cell": {"Al": 19, "O": 50, "Sc": 7, "Si": 5, "Sr": 1}, "shows_crystalline_order": false, "formation_energy_ev_per_atom": -3.242, "r2scan_gap_ev": 4.686, "hse06_gap_ev": 5.794, "relaxation": {"converged": true, "steps": 5, "energy_change_ev": -0.069, "largest_force_left_ev_per_angstrom": 0.053}, "structure_from_the_learned_potential": {"cubic_cell_side_angstrom": 10.04, "positions_angstrom": {"Al": [[1.328, 1.586, 3.511], [7.302, 3.45, 5.625], [4.14, 6.8, 2.895], [7.303, 4.957, 8.659], [8.187, 0.736, 3.961], [0.299, 9.688, 1.848], [1.783, 0.356, 6.085], [2.047, 6.264, 0.56], [4.372, 1.056, 7.526], [3.269, 8.42, 8.677], [2.332, 3.426, 8.775], [3.839, 8.71, 5.394], [5.552, 0.485, 9.811], [4.955, 3.833, 6.953], [3.072, 6.033, 6.014], [7.346, 8.355, 5.623], [5.29, 7.06, 7.411], [7.724, 0.889, 7.106], [0.405, 0.951, 8.977]], "O": [[9.008, 4.446, 8.766], [0.049, 8.019, 2.363], [1.334, 6.214, 5.951], [9.098, 1.842, 7.981], [3.83, 2.773, 7.893], [4.628, 5.16, 2.999], [6.585, 5.228, 0.205], [7.286, 1.038, 2.485], [1.212, 0.034, 7.714], [2.574, 6.883, 2.144], [1.967, 0.105, 2.257], [7.47, 4.637, 4.262], [5.631, 8.131, 5.988], [9.055, 3.824, 6.147], [3.37, 7.796, 6.974], [4.284, 9.29, 3.608], [8.611, 7.323, 0.132], [0.372, 5.716, 1.104], [6.696, 3.872, 7.394], [4.774, 7.561, 9.048], [1.938, 7.611, 9.47], [3.533, 7.054, 4.573], [1.81, 9.003, 4.984], [0.981, 3.182, 2.893], [9.888, 0.035, 0.261], [0.061, 5.509, 3.944], [6.103, 0.902, 7.817], [5.645, 7.298, 2.067], [4.594, 0.417, 1.434], [1.219, 1.802, 5.261], [2.992, 4.352, 5.194], [5.853, 3.107, 2.451], [3.247, 1.739, 3.416], [5.492, 3.129, 5.433], [6.584, 9.261, 0.411], [9.797, 0.657, 3.242], [8.292, 3.346, 1.533], [3.96, 0.054, 8.927], [7.374, 9.223, 4.096], [6.405, 1.982, 0.12], [7.771, 1.668, 5.431], [8.236, 9.297, 6.809], [3.612, 0.36, 6.138], [1.201, 2.376, 9.7], [2.487, 4.731, 9.889], [8.179, 6.328, 2.568], [1.148, 3.612, 7.436], [4.489, 5.511, 6.986], [8.355, 6.955, 5.289], [6.942, 6.586, 8.005]], "Sc": [[1.013, 4.059, 5.191], [6.468, 5.032, 2.194], [0.218, 3.619, 1.153], [6.509, 7.327, 0.004], [4.297, 3.435, 3.867], [6.139, 9.273, 2.41], [1.384, 7.246, 4.058]], "Si": [[3.537, 0.349, 2.623], [6.986, 2.352, 1.558], [9.574, 3.429, 7.639], [8.552, 5.852, 4.152], [9.319, 6.868, 1.476]], "Sr": [[9.89, 7.668, 7.859]]}}, "structure_relaxed_by_dft": {"cubic_cell_side_angstrom": 10.04, "positions_angstrom": {"Al": [[1.33, 1.582, 3.505], [7.303, 3.461, 5.633], [4.142, 6.789, 2.894], [7.309, 4.954, 8.679], [8.184, 0.733, 3.957], [0.292, 9.691, 1.838], [1.771, 0.363, 6.085], [2.038, 6.27, 0.553], [4.378, 1.054, 7.524], [3.267, 8.417, 8.674], [2.32, 3.429, 8.775], [3.84, 8.709, 5.394], [5.543, 0.479, 9.83], [4.956, 3.832, 6.953], [3.079, 6.033, 6.018], [7.355, 8.35, 5.62], [5.286, 7.062, 7.418], [7.729, 0.894, 7.1], [0.402, 0.957, 8.98]], "O": [[9.012, 4.441, 8.766], [0.05, 8.021, 2.365], [1.339, 6.211, 5.954], [9.108, 1.846, 7.96], [3.823, 2.773, 7.885], [4.651, 5.155, 3.013], [6.572, 5.222, 0.216], [7.281, 1.031, 2.481], [1.204, 0.042, 7.714], [2.584, 6.871, 2.137], [1.964, 0.113, 2.25], [7.467, 4.643, 4.266], [5.64, 8.124, 5.993], [9.055, 3.841, 6.143], [3.381, 7.795, 6.972], [4.275, 9.3, 3.624], [8.606, 7.337, 0.142], [0.366, 5.724, 1.102], [6.69, 3.871, 7.404], [4.772, 7.562, 9.05], [1.927, 7.609, 9.458], [3.518, 7.051, 4.565], [1.794, 8.999, 4.993], [0.994, 3.182, 2.884], [9.871, 0.03, 0.248], [0.078, 5.502, 3.946], [6.105, 0.888, 7.808], [5.639, 7.299, 2.062], [4.597, 0.412, 1.451], [1.208, 1.808, 5.258], [2.991, 4.356, 5.177], [5.882, 3.122, 2.434], [3.241, 1.736, 3.432], [5.488, 3.146, 5.423], [6.575, 9.257, 0.433], [9.797, 0.661, 3.239], [8.322, 3.304, 1.503], [3.959, 0.058, 8.928], [7.39, 9.211, 4.095], [6.41, 1.964, 0.122], [7.767, 1.674, 5.435], [8.238, 9.293, 6.822], [3.599, 0.357, 6.147], [1.195, 2.382, 9.705], [2.477, 4.743, 9.873], [8.179, 6.322, 2.568], [1.15, 3.632, 7.424], [4.477, 5.507, 7.006], [8.362, 6.953, 5.278], [6.943, 6.587, 8.02]], "Sc": [[1.023, 4.066, 5.177], [6.464, 5.033, 2.191], [0.231, 3.643, 1.149], [6.498, 7.326, 10.033], [4.304, 3.429, 3.853], [6.127, 9.263, 2.411], [1.388, 7.253, 4.078]], "Si": [[3.53, 0.353, 2.635], [7.005, 2.337, 1.549], [9.576, 3.442, 7.629], [8.561, 5.84, 4.146], [9.313, 6.876, 1.479]], "Sr": [[9.893, 7.656, 7.891]]}}, "run_times": ["a learned potential's quench at 7 K/ps in LAMMPS, 4 melts to a run, 4 runs (401 atoms): 3,171 to 3,285 s each on 4 vCPUs (AMD EPYC).", "a learned potential's quench of 6 small cells in LAMMPS (79 atoms): 360 s on 4 vCPUs (AMD EPYC).", "r²SCAN relaxation, 6 runs (77 to 82 atoms): 17 to 77 s each on 16 vCPUs (AMD EPYC).", "r²SCAN single point, 6 runs (77 to 82 atoms): 6 to 11 s each on 16 vCPUs (AMD EPYC).", "HSE06 single point, 6 runs (77 to 82 atoms): 15 to 24 s each on 16 vCPUs (AMD EPYC, Intel Xeon)."]}